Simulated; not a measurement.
{"formula": "SiSb", "space_group": "C2/m", "property": "band gap", "method": {"name": "HSE06, without phonons or spin–orbit coupling, but for the values that name the coupling", "program": "dft"}, "notes": ["HSE06's band edges were sought on its k-mesh, at points where the ground state's bands lie at or near their edges, and where its own levels pointed to a narrower gap. So a place that symmetry doesn't fix is usually taken from those bands, and is only rough.", "The change that spin–orbit coupling makes to the gap is from HSE06 made self-consistent with it.", "Coordinates of k are in the reciprocal axes of the conventional cell."], "values": {"band_gap_eV": 0.95, "gap_type": "indirect", "valence_top_at": "near k = (1, 0.07, 0)", "conduction_bottom_at": "Γ", "least_direct_gap_eV": 1.21, "least_direct_gap_at": "zone-boundary point k = (1, 0, −0.5)", "band_gap_with_spin_orbit_eV": 0.95, "least_direct_gap_with_spin_orbit_eV": 1.19}, "structure": {"cell": {"a": 16.973, "b": 4.007, "c": 10.246, "beta": 105.28}, "sites": [["Si", "4i", 0.0622, 0, 0.0832], ["Si", "4i", 0.2675, 0, 0.7067], ["Si", "4i", 0.3685, 0, 0.5909], ["Sb", "4i", 0.0334, 0, 0.3224], ["Sb", "4i", 0.3335, 0, 0.3285], ["Sb", "4i", 0.3489, 0, 0.9593]], "relaxed_in": "r²SCAN+rVV10", "starting_structure": "a guess, made by putting other elements into a known structure and scaling its cell"}, "ground_state": {"method": "r²SCAN+rVV10", "program": "dft", "energy_above_hull_meV_per_atom": 105, "band_gap_eV": 0.69, "band_gap_with_spin_orbit_eV": 0.7, "magnetic_order": "none"}, "notes_on_the_results": {"on_the_method": {"known_error": "In our tests on 27 semiconductors to which it gave under 1 eV, HSE06 missed the measured gap by 0.2 eV on average."}}, "run_times": {"this_property": ["HSE06 single point with band energies, 2 runs (12 atoms): 18 s (15 k-points, bands at 2 k-points) and 51 s (60 k-points, bands at 9 k-points) on 16 vCPUs (AMD EPYC).", "HSE06+SOC single point with band energies (12 atoms, 15 k-points, bands at 2 k-points): 2.0 min on 16 vCPUs (AMD EPYC).", "Together these used 50 vCPU-minutes."]}}